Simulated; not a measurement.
{"series": "Ta at the Σ3 (112)[1-10] symmetric tilt boundary of fcc metals", "what_changes": "the host", "about": "These values are gathered from the members' own records, and the series may have further members that aren't given here. A pair of members is compared in the methods that have both. The methods disagree on it if two put it in opposite orders, each by more than any stated margin, and it's otherwise too close to tell if one is within that margin. Signs are counted likewise. A percentage is null where the mean size is within the margin. Agreement between methods doesn't show that they're right.", "quantities": [{"quantity": "segregation energy, in eV: the guest's lowest form at the boundary less its lowest in the bulk, so negative where it's bound", "methods_and_checks": ["r²SCAN relaxations, from a learned potential's search, with the other methods as single points on those structures, scaled to their own lattices. They're at 0 K, with one guest in a small periodic cell. In our tests on 14 cases in metals, twice the area moved the lowest segregation energy by 0.04 eV on average (6% of the mean size, and at most 0.20 eV), and the change in the work of separation by 0.05 eV on average (5% of the mean size, and at most 0.39 eV). Harder searches on other potentials found a form over 0.05 eV lower, in the bulk or at the boundary, in none of 40 random cases, and on the faces in 1 of 40. This sort missed its lab check, of segregation energies in metals. Differences between guests' enthalpies in one metal were off by 0.43 eV, or 139% of their measured size. The median of three of our higher-energy boundaries stood for a polycrystal. Ours is the lowest site's energy at 0 K, while a measurement is made hot, and averages over many sites."], "members": [{"member": "Cu", "r²SCAN": -0.29, "PBEsol": -0.31, "RPBE": -0.23}, {"member": "Rh", "r²SCAN": -0.1, "PBEsol": -0.11, "RPBE": -0.09}, {"member": "Ir", "r²SCAN": -0.1, "PBEsol": -0.1, "RPBE": -0.09}], "agreement": {"margin": 0.05, "all methods": {"on_each_member's_sign": {"agree": 3, "disagree": 0}, "on_each_pair's_order": {"agree": 2, "disagree": 0, "too_close_to_tell": 1}}, "PBEsol against r²SCAN": {"on_each_member's_sign": {"agree": 3, "disagree": 0}, "on_each_pair's_order": {"agree": 2, "disagree": 0, "too_close_to_tell": 1}, "mean_difference": -0.01, "mean_absolute_difference_as_percent_of_the_mean_size": 6.1, "mean_absolute_difference_in_changes_between_members_as_percent_of_their_mean_size": 10.5}, "RPBE against r²SCAN": {"on_each_member's_sign": {"agree": 3, "disagree": 0}, "on_each_pair's_order": {"agree": 2, "disagree": 0, "too_close_to_tell": 1}, "mean_difference": 0.0267, "mean_absolute_difference_as_percent_of_the_mean_size": 16.3, "mean_absolute_difference_in_changes_between_members_as_percent_of_their_mean_size": 26.3}}}, {"quantity": "change in the ideal work of separation, in eV for each guest, when the boundary is parted into two free faces, with the guest in its lowest form on or just under either face", "methods_and_checks": ["r²SCAN relaxations, from a learned potential's search, with the other methods as single points on those structures, scaled to their own lattices. They're at 0 K, with one guest in a small periodic cell. In our tests on 14 cases in metals, twice the area moved the lowest segregation energy by 0.04 eV on average (6% of the mean size, and at most 0.20 eV), and the change in the work of separation by 0.05 eV on average (5% of the mean size, and at most 0.39 eV). Harder searches on other potentials found a form over 0.05 eV lower, in the bulk or at the boundary, in none of 40 random cases, and on the faces in 1 of 40. This sort passed its lab check, of the sign of a guest's effect on cohesion in metals. Most of those measurements are loose, and the size of the change is unchecked."], "members": [{"member": "Cu", "r²SCAN": 0.16, "PBEsol": 0.17, "RPBE": 0.11}, {"member": "Rh", "r²SCAN": -0.17, "PBEsol": -0.17, "RPBE": -0.17}, {"member": "Ir", "r²SCAN": -0.13, "PBEsol": -0.12, "RPBE": -0.12}], "agreement": {"margin": 0.05, "all methods": {"on_each_member's_sign": {"agree": 3, "disagree": 0}, "on_each_pair's_order": {"agree": 2, "disagree": 0, "too_close_to_tell": 1}}, "PBEsol against r²SCAN": {"on_each_member's_sign": {"agree": 3, "disagree": 0}, "on_each_pair's_order": {"agree": 2, "disagree": 0, "too_close_to_tell": 1}, "mean_difference": 0.00667, "mean_absolute_difference_as_percent_of_the_mean_size": 4.3, "mean_absolute_difference_in_changes_between_members_as_percent_of_their_mean_size": 3.0}, "RPBE against r²SCAN": {"on_each_member's_sign": {"agree": 3, "disagree": 0}, "on_each_pair's_order": {"agree": 2, "disagree": 0, "too_close_to_tell": 1}, "mean_difference": -0.0133, "mean_absolute_difference_as_percent_of_the_mean_size": 13.0, "mean_absolute_difference_in_changes_between_members_as_percent_of_their_mean_size": 18.2}}}]}